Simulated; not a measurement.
{"title": "Diffusion of Pt through Ta₄N₅, as an interstitial", "series": ["Guests in Ta₄N₅, between the sites", "Pt in conducting nitrides, between the sites"], "method": "Plane-wave PAW DFT in our DFT code, in a neutral periodic cell of the ideal crystal, of fixed size, at 0 K, with no zero-point energy or spin–orbit coupling. The learned potentials PET-MAD-S 1.6 and PET-OMat-S 1.0 proposed starting structures, and give none of the values. r²SCAN relaxed them with quicker settings: a 2×2×2 k-mesh, a smearing of 0.2 eV, coarser grids, larger cores for a host's late metals, and plane waves that fade out around 390 eV. r²SCAN's energies are single points at those structures, on a 5×5×5 mesh (interpolated from a coarser one) with that cutoff at 570 eV and a search for lower electronic and magnetic states, and are extrapolated from a smearing of 0.1 eV to none. PBEsol, RPBE and optB86b-vdW gave single points on the coarse mesh, with spin only where r²SCAN has moments and with those structures stretched to each one's own lattice, and take r²SCAN's correction for the mesh. Tantalum has 13 valence electrons.", "search": "As the barrier was high, each potential led a search of its own. In the one that is kept, the potential found 34 forms and tried 152 paths between them. Over both, r²SCAN made 54 relaxations, screened the saddles that could matter by single points, and made 38 climbing-image elastic bands, from bent starts. No saddle's vibrations were calculated. The search lets the guest push out a host atom that stays near, but adds no other defect to the ideal crystal. This is diffusion through the perfect lattice, while in a real film grain boundaries are often much faster.", "definitions": "The migration barrier is the highest saddle of the lowest path found on which the guest can travel without end, over the defect's lowest form. The highest saddle over the guest's own element is the solution energy plus the barrier. The guest comes from face-centred cubic Pt. A relaxation volume is by how much the defect would swell the crystal at a fixed shape (which the bulk modulus also assumes), and directions are on the conventional cell's three axes.", "known_errors": "Interstitials' barriers in compounds haven't been checked against measurements. In tests, a final mesh 1.6 times as dense moved 9 barriers by 0.01 eV on average (0.4% of their size, and 0.03 eV at most), and 21 vacancies' formation energies by 0.03 eV on average (1.4% of their size, and 0.13 eV at most). Cells of twice the size moved 14 barriers by 0.09 eV on average (3.0% of their size, and 0.39 eV at most), and 12 vacancies' formation energies by 0.07 eV on average (2.3% of their size, and 0.29 eV at most). VASP in our DFT code's place moved 7 barriers by 0.01 eV on average (0.3% of their size, and 0.02 eV at most), and 4 vacancies' formation energies by 0.01 eV on average (0.3% of their size, and 0.02 eV at most). The search can miss a lower path or form. Of 53 routes that a test searched again, twice as hard and with other potentials, 4 ended with a saddle or a resting form over 0.1 eV lower, and 2 with one that much higher, by up to 23% of the barrier. ", "host": {"name": "Ta₄N₅", "structure": "rock salt with ordered vacancies on a fifth of the metal sites", "space_group": "I4/m (87)", "r²SCAN lattice constants, Å": [6.864, 6.864, 4.267], "r²SCAN bulk modulus, GPa": 311, "supercell": "135 sites, at least 12.6 Å from their images", "formation energy, eV per atom": {"r²SCAN": -1.26, "PBEsol": -1.26, "RPBE": -0.89, "optB86b-vdW": -1.26}, "r²SCAN mean Bader charges, e": {"Ta": 2.19, "N": -1.75}, "r²SCAN chemical potentials, in eV from the pure elements'": {"Ta-rich": {"Ta": 0.0, "N": -2.27}, "N-rich (where Ta vacancies cost nothing)": {"Ta": -1.96, "N": -0.7}}}, "values": {"migration barrier, eV": {"r²SCAN": 4.16, "PBEsol": 4.65, "RPBE": 4.02, "optB86b-vdW": 4.43}, "solution energy, eV": {"r²SCAN": 4.63, "PBEsol": 4.46, "RPBE": 4.61, "optB86b-vdW": 4.41}, "highest saddle over the guest's own element, eV": {"r²SCAN": 8.79, "PBEsol": 9.11, "RPBE": 8.64, "optB86b-vdW": 8.85}, "directions": "That barrier is for travel along [0 0 1] or any equivalent.", "migration barrier in all three dimensions (an upper bound), eV": {"r²SCAN": 4.26, "PBEsol": 4.65, "RPBE": 4.03, "optB86b-vdW": 4.45}, "agreement": "r²SCAN, PBEsol, RPBE and optB86b-vdW put the migration barrier from 4.02 to 4.65 eV, a spread of 15% of r²SCAN's value."}, "rates": {"about": "Each is log₁₀ of a rate in s⁻¹, as ν exp(−E/kT) with that functional's energy. ν is 3 THz, the frequency in a sine-shaped well of the limiting hop's r²SCAN height, length and mass. That leaves out the entropy and the number of equivalent hops, which can add two or more decades, and an error of 0.1 eV is 0.75 decades at 400 °C.", "one interstitial's passages over the highest saddle": {"100 °C": {"r²SCAN": -43.7, "PBEsol": -50.4, "RPBE": -41.9, "optB86b-vdW": -47.4}, "400 °C": {"r²SCAN": -18.7, "PBEsol": -22.3, "RPBE": -17.6, "optB86b-vdW": -20.7}, "800 °C": {"r²SCAN": -7.1, "PBEsol": -9.4, "RPBE": -6.4, "optB86b-vdW": -8.3}}}, "the lowest form, in r²SCAN": {"form": "The guest lies off the sites, 1.5 Å from the nearest.", "guest's nearest atoms' distances, Å": {"N": [1.99, 2.42, 2.42, 2.42, 2.42]}, "guest's Bader charge, e": -0.05, "guest's Bader volume, Å³": 15.1, "guest's moment, μB": 0.0, "relaxation volume, Å³": 10.8, "atoms around the guest (x y z from it, Å)": "N 0.00 0.00 1.99; N -0.67 -2.23 -0.68; N 2.23 -0.67 -0.68; N -2.23 0.67 -0.69; N 0.67 2.23 -0.69; Ta 1.97 -0.75 1.61; Ta 0.75 1.97 1.61; Ta -0.75 -1.97 1.61; Ta -1.97 0.75 1.61; N 0.00 0.00 -2.76; Ta -2.77 -1.53 -0.67; Ta 1.53 -2.77 -0.67; Ta -1.53 2.78 -0.67; Ta 2.78 1.53 -0.67; N -2.79 -1.29 1.47; N 1.29 -2.79 1.47; N 2.79 1.29 1.47; N -1.29 2.79 1.47"}, "the highest saddle, in r²SCAN": {"on a hop in which": "an atom of Ta moves 3.0 Å and the guest moves 1.57 Å", "guest's nearest atoms' distances, Å": {"N": [1.93, 1.95]}, "guest's Bader charge, e": -0.14, "guest's Bader volume, Å³": 16.7, "guest's moment, μB": 0.0, "relaxation volume, Å³": 21.4, "atoms around the guest (x y z from it, Å)": "N -0.22 -1.26 -1.44; N 0.48 1.44 1.22; Ta -1.74 -1.60 1.01; Ta 2.40 0.34 1.00; Ta -1.51 1.89 0.99; Ta -2.38 -0.16 -1.27; N 1.89 -1.75 0.94; Ta 1.93 -1.66 -1.13; N 2.53 0.49 -1.22; N -1.81 1.88 -1.20; N -2.69 0.16 1.00; N -0.34 -1.09 2.95; Ta -0.37 -0.76 -3.38"}, "path": {"about": "Energies here are r²SCAN's with the quicker settings, over form A, which is the lowest with the final ones. These hops can be repeated without end, and each round advances the guest by 4.27 Å along [0 0 1] on average.", "forms": {"A": {"energy, eV": 0.0, "form": "The guest lies off the sites, 1.5 Å from the nearest."}, "B": {"energy, eV": 0.48, "form": "The guest lies off the sites, 1.69 Å from the nearest."}, "C": {"energy, eV": 0.48, "form": "The guest lies off the sites, 1.02 Å from the nearest. Empty or shared site: Ta (1.0 Å from the guest). An atom of Ta (3.7 Å from the guest) lies off the sites, 2.14 Å from an atom of N."}}, "hops": [{"from": "A", "to": "B", "in which": "the guest moves 0.92 Å", "top, eV": 0.49}, {"from": "B", "to": "A", "in which": "the guest moves 0.92 Å", "top, eV": 0.49}, {"from": "A", "to": "C", "in which": "an atom of Ta moves 3.0 Å and the guest moves 1.57 Å", "top, eV": 4.03}, {"from": "C", "to": "C", "in which": "the guest moves 1.44 Å", "top, eV": 0.78}, {"from": "C", "to": "A", "in which": "an atom of Ta moves 3.0 Å and the guest moves 1.57 Å", "top, eV": 4.03}]}, "run_times": ["r²SCAN relaxation of the perfect supercell, in our DFT code (135 atoms): 188 s on 16 vCPUs (AMD EPYC).", "r²SCAN single points at the full cutoff, on the fine mesh with a search for lower electronic states, and on the coarse mesh, in our DFT code (135 atoms): 1,738 s on 16 vCPUs (AMD EPYC 9755).", "single points in PBEsol, RPBE, optB86b-vdW, in our DFT code (135 atoms): 471 s on 8 vCPUs (Intel Xeon).", "relaxations of a reference crystal or molecule in each functional, in our DFT code, 8 runs (1 to 9 atoms): 7 to 374 s each on 8 vCPUs (AMD EPYC, Intel Xeon).", "a search for forms and paths with the learned potential PET-MAD-S 1.6, which only proposes structures, 2 runs (136 atoms): 2,763 to 3,057 s each on 8 vCPUs (AMD EPYC).", "a stretch of the search for the lowest path, which is many r²SCAN relaxations and elastic bands, in our DFT code, 11 runs (136 atoms): 2,267 to 3,829 s each on 16 vCPUs (AMD EPYC, AMD EPYC 9755, Intel Xeon).", "a search for forms and paths with the learned potential PET-OMat-S 1.0, which only proposes structures (136 atoms): 3,887 s on 8 vCPUs (Intel Xeon).", "a stretch of the search for the lowest path, which is many r²SCAN relaxations and elastic bands, in our DFT code (136 atoms): 15 s on one H100.", "r²SCAN single points at the full cutoff, on the fine mesh with a search for lower electronic states, and on the coarse mesh, in our DFT code, 4 runs (136 atoms): 38 to 53 s each on one H100.", "single points in PBEsol, RPBE, optB86b-vdW, in our DFT code (136 atoms): 29 s on one H100."]}